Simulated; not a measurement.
{"material": "F-43m ZnS(110) on Fd-3m La₂Zr₂O₇(110)", "family": "junctions of semiconductors and insulators", "design": {"substrate": "La2Zr2O7", "film": "ZnS", "fit": 1}, "method": "One abrupt interface between two stoichiometric slabs in vacuum, at 0 K, with the film strained to the substrate. Indices are on the axes of each space group's standard setting. Each crystal was relaxed beforehand in r²SCAN+rVV10 in VASP. The learned potential PET-MAD ranked its faces and endings, and with D3 chose the arrangement, and but for magnetic metals and some other magnets set the film's thinning and inner displacements and each slab's far face, which DFT holds as they are. r²SCAN+rVV10 in our DFT code (PAW, 480 eV, dipole correction) relaxed up to 6 Å on each side of the interface, and the same atoms of each slab alone, for up to three pairs of endings. The values are those of the pair with the highest work of separation less the cost of its two cuts, which is the potential's less what the bare slabs gain in DFT. Band edges are those of the unstrained bulk crystals in HSE06, plus any spin–orbit shift from r²SCAN in VASP, lined up by the atoms' potentials in each slab's middle, and followed to the interface along any field there.", "check_against_measurements": {"summary": "The valence offsets were compared with published measurements on 103 pairs, whatever face was measured, and the conduction offsets on 40, many of them derived from measured gaps. They were 0.91 and 0.93 eV off (root mean square). Half of the valence offsets were within 0.38 eV, but 19 missed by over 1 eV, and the worst by 3.9 eV. Sorted afterwards, those with a face that is said to be made neutral by a partly filled plane, or with a warning of a field, did no better than predicting no change, and those with a gap of over 6 eV were about 1.2 eV off. The work and the dipole are unchecked. About a fifth of the library was added after this comparison: most of its magnets, ordered alloys and semimetals, every crystal of over 24 atoms, and those with Pr, Nd or a noble gas.", "properties": {"valence offset": {"bar": "missed, with a mean error in a change of 0.92 eV, against a bar of 0.35 and 1.76 for predicting no change", "least_change_taken_as_resolved": "0.95 eV"}, "conduction offset": {"bar": "missed, with a mean error in a change of 0.70 eV, against a bar of 0.35 and 1.42 for predicting no change", "least_change_taken_as_resolved": "0.95 eV"}}}, "known_limit": "Our DFT code often warns that a k-mesh, which is shifted off Γ, lacks the crystal's symmetry. For 107 bulk crystals with that warning, the HSE06 gaps were within 0.1 eV of VASP's. Its effect on the slabs is untested.", "warnings": ["Nothing tests how far the two crystals would react in time, or whether this interface could be grown. Other faces, endings or oxygen contents can give very different values."], "caution": "Some of these results are doubtful; see the notes after them.", "substrate": {"formula": "La2Zr2O7", "space_group": "Fd-3m", "lattice_lengths_A": [10.784, 10.784, 10.784], "face": "(110)", "cells_in_the_ending": 1, "outer_planes_before_relaxing": "O₂, LaZr at 0.3 Å, O₂ at 0.7 Å, La₂Zr₂O₆ at 2.2 Å (the cut goes through a plane of O₄, and leaves it partly filled, with O₂)", "on_the_relaxed_bare_face": "each element's outermost atom lies at a depth of 0.0 Å for O, 0.2 Å for La and 0.3 Å for Zr", "hse06_gap_eV": 5.55, "r2scan_rvv10_gap_without_spin_orbit_coupling_eV": 4.49, "spin_orbit_coupling_included": true, "bare_ionisation_energy_eV": 6.64, "bare_electron_affinity_eV": 1.1}, "film": {"formula": "ZnS", "space_group": "F-43m", "lattice_lengths_A": [5.37, 5.37, 5.37], "face": "(110)", "cells_in_the_ending": 1, "outer_planes_before_relaxing": "ZnS, ZnS at 1.9 Å", "on_the_relaxed_bare_face": "each element's outermost atom lies at a depth of 0.0 Å for S and 0.6 Å for Zn", "note": "The lattice lengths are the unstrained crystal's, and the bare levels the strained film's.", "hse06_gap_eV": 3.4, "r2scan_rvv10_gap_without_spin_orbit_coupling_eV": 2.7, "spin_orbit_coupling_included": true, "bare_ionisation_energy_eV": 6.78, "bare_electron_affinity_eV": 3.37}, "fit": "4 cells of ZnS(110) on 1 of La₂Zr₂O₇(110), with [1-10] along [1-10], in 82.2 Å² and 190 atoms; the film is strained by +0.4% and +0.4% in the plane and −0.2% along its normal", "values": {"valence_offset_eV": 1.49, "conduction_offset_eV": -0.65, "work_of_separation_J_per_m2": 0.77, "shortest_distance_across_A": 1.97, "interface_dipole_eV": 1.63, "alignment": "straddling (type I), with the lower conduction edge in ZnS and the higher valence edge in ZnS"}, "standard_errors": {}, "definitions": {"valence_offset_eV": "The film's valence edge less the substrate's.", "conduction_offset_eV": "The film's conduction edge less the substrate's.", "work_of_separation_J_per_m2": "The energy to part the interface into two relaxed slabs, with the film still strained.", "shortest_distance_across_A": "The shortest distance between an atom of the substrate and one of the film.", "interface_dipole_eV": "How far joining raises the film's levels against the substrate's, from where a common vacuum level puts them."}, "search": ["the learned potential PET-MAD, with D3's dispersion, relaxed 32 placings, and has a work of separation of 0.76 J/m² for this one", "La₂Zr₂O₇ ends, before relaxing and in one cell of its face, in O₂, LaZr at 0.3 Å, O₂ at 0.7 Å, La₂Zr₂O₆ at 2.2 Å (the cut goes through a plane of O₄, and leaves it partly filled, with O₂)", "ZnS ends, before relaxing and in one cell of its face, in ZnS, ZnS at 1.9 Å"], "other_endings": [], "bonding": "shortest distance across 1.97 Å (Zn–O, the film's atom first); contacts within 1.17 times their covalent radii and 0.7 Å of both atoms' shortest: Zn–O 2.4 per nm² at 1.97 Å, S–La 1.2 per nm² at 2.91 Å, S–Zr 1.2 per nm² at 2.92 Å", "structure": {"cell_A": [[7.625, 0.0, 0.0], [0.0, 10.784, 0.0], [0.0, 0.0, 51.84]], "symbols": "O O La Zr O O La La Zr Zr O O O O O O O O O O La La Zr Zr O O O O La La Zr Zr O O O O O O O O O O La La Zr Zr O O O O La La Zr Zr O O O O O O O O O O La La Zr Zr O O O O La La Zr Zr O O O O O O O O O O La La Zr Zr O O O O La La Zr Zr O O O O O O O O La Zr O O Zn S Zn S Zn S Zn S Zn S Zn S Zn S Zn S Zn S Zn S Zn S Zn S Zn S Zn S Zn S Zn S Zn S Zn S Zn S Zn S Zn S Zn S Zn S Zn S Zn S Zn S Zn S Zn S Zn S Zn S Zn S Zn S Zn S Zn S Zn S Zn S Zn S Zn S Zn S Zn S", "substrate_atoms": 110, "positions_from_the_learned_potential_A": [[5.93, 8.13, 6.7], [1.7, 8.14, 6.69], [3.81, 9.62, 6.92], [7.62, 9.26, 7.02], [1.49, 0.01, 7.25], [6.13, 0.01, 7.25], [1.93, 6.74, 8.7], [5.7, 6.74, 8.69], [1.81, 1.2, 8.86], [5.82, 1.2, 8.86], [3.81, 8.34, 8.73], [0.0, 5.55, 8.85], [0.0, 2.13, 8.79], [3.81, 0.68, 8.57], [0.0, 8.57, 8.85], [3.81, 5.23, 8.78], [1.6, 10.75, 10.38], [2.25, 2.71, 10.24], [5.37, 2.71, 10.23], [6.03, 10.75, 10.39], [7.62, 4.05, 10.54], [3.81, 9.31, 10.77], [7.62, 9.36, 10.77], [3.81, 4.12, 10.55], [6.03, 8.11, 11.02], [5.38, 5.39, 11.05], [2.24, 5.39, 11.05], [1.6, 8.11, 11.03], [5.72, 1.35, 12.58], [1.91, 1.35, 12.58], [5.72, 6.74, 12.58], [1.91, 6.74, 12.58], [0.0, 2.7, 12.58], [3.81, 0.0, 12.58], [3.81, 7.63, 12.58], [0.0, 5.85, 12.58], [3.81, 3.16, 12.58], [0.0, 10.32, 12.58], [5.39, 5.39, 14.16], [6.05, 8.09, 14.16], [1.58, 8.09, 14.16], [2.23, 5.39, 14.16], [3.81, 9.44, 14.49], [0.0, 4.04, 14.49], [3.81, 4.04, 14.49], [0.0, 9.44, 14.49], [2.23, 2.7, 14.82], [1.58, 0.0, 14.82], [6.05, 0.0, 14.82], [5.39, 2.7, 14.82], [1.91, 6.74, 16.4], [5.72, 6.74, 16.4], [1.91, 1.35, 16.4], [5.72, 1.35, 16.4], [3.81, 8.09, 16.4], [0.0, 5.39, 16.4], [0.0, 2.23, 16.4], [3.81, 0.46, 16.4], [0.0, 8.55, 16.4], [3.81, 4.93, 16.4], [1.58, 0.0, 17.98], [2.23, 2.7, 17.98], [5.39, 2.7, 17.98], [6.05, 0.0, 17.98], [0.0, 4.04, 18.3], [3.81, 9.44, 18.3], [0.0, 9.44, 18.3], [3.81, 4.04, 18.3], [6.05, 8.09, 18.63], [5.39, 5.39, 18.63], [2.23, 5.39, 18.63], [1.58, 8.09, 18.63], [5.72, 1.35, 20.21], [1.91, 1.35, 20.21], [5.72, 6.74, 20.21], [1.91, 6.74, 20.21], [0.0, 2.7, 20.21], [3.81, 0.0, 20.21], [3.81, 7.63, 20.21], [0.0, 5.85, 20.21], [3.81, 3.16, 20.21], [0.0, 10.32, 20.21], [5.37, 5.41, 21.75], [6.04, 8.11, 21.76], [1.58, 8.12, 21.76], [2.25, 5.42, 21.76], [3.82, 9.27, 22.02], [7.61, 4.1, 22.21], [3.81, 4.13, 22.21], [7.62, 9.36, 22.07], [2.22, 2.75, 22.47], [1.62, 10.77, 22.39], [6.0, 10.76, 22.39], [5.4, 2.74, 22.47], [1.96, 6.66, 24.2], [5.68, 6.67, 24.23], [1.81, 1.27, 23.87], [5.81, 1.27, 23.87], [3.81, 8.23, 24.05], [0.0, 5.56, 23.94], [7.62, 2.19, 24.02], [3.81, 0.91, 24.27], [7.62, 8.57, 24.01], [3.82, 5.17, 24.01], [1.53, 10.74, 25.38], [6.09, 10.73, 25.38], [3.8, 9.73, 25.85], [7.62, 9.39, 25.82], [5.94, 8.19, 26.26], [1.69, 8.2, 26.26], [7.62, 4.24, 44.59], [1.9, 3.19, 45.15], [5.72, 7.32, 43.21], [7.62, 5.97, 43.12], [0.0, 4.61, 41.22], [5.72, 3.26, 41.26], [1.91, 1.92, 39.35], [0.0, 5.97, 39.35], [0.0, 4.61, 37.46], [1.91, 3.27, 37.45], [5.72, 7.31, 35.56], [0.0, 5.97, 35.56], [0.0, 4.61, 33.67], [5.72, 3.27, 33.66], [5.71, 7.3, 31.77], [0.0, 5.98, 31.77], [0.0, 4.73, 29.81], [5.72, 3.37, 29.96], [5.78, 7.1, 27.91], [0.0, 5.73, 27.79], [7.62, 9.63, 44.59], [1.9, 8.58, 45.15], [5.72, 1.92, 43.21], [7.62, 0.58, 43.12], [0.0, 10.0, 41.22], [5.72, 8.65, 41.26], [1.91, 7.31, 39.35], [0.0, 0.58, 39.35], [0.0, 10.01, 37.46], [1.91, 8.67, 37.45], [5.72, 1.92, 35.56], [0.0, 0.58, 35.56], [0.0, 10.01, 33.67], [5.72, 8.67, 33.66], [5.71, 1.92, 31.81], [0.0, 0.57, 31.77], [0.0, 9.88, 29.96], [5.72, 8.57, 29.81], [5.79, 1.65, 28.57], [7.62, 0.48, 28.06], [3.81, 4.24, 44.59], [5.72, 3.19, 45.15], [1.91, 7.32, 43.21], [3.81, 5.97, 43.12], [3.81, 4.61, 41.22], [1.91, 3.26, 41.26], [5.72, 1.92, 39.35], [3.81, 5.97, 39.35], [3.81, 4.61, 37.46], [5.72, 3.27, 37.45], [1.91, 7.31, 35.56], [3.81, 5.97, 35.56], [3.81, 4.61, 33.67], [1.91, 3.27, 33.66], [1.92, 7.3, 31.77], [3.81, 5.95, 31.73], [3.81, 4.76, 29.69], [1.91, 3.37, 29.97], [1.84, 7.11, 27.9], [3.81, 5.89, 27.7], [3.81, 9.63, 44.59], [5.72, 8.58, 45.15], [1.91, 1.92, 43.21], [3.81, 0.58, 43.12], [3.81, 10.0, 41.22], [1.91, 8.65, 41.26], [5.72, 7.31, 39.35], [3.81, 0.58, 39.35], [3.81, 10.01, 37.46], [5.72, 8.67, 37.45], [1.91, 1.92, 35.56], [3.81, 0.58, 35.56], [3.81, 10.01, 33.67], [1.91, 8.67, 33.66], [1.92, 1.92, 31.81], [3.81, 0.56, 31.77], [3.81, 9.88, 29.95], [1.91, 8.57, 29.8], [1.83, 1.65, 28.57], [3.81, 0.66, 28.16]], "relaxed_positions_A": [[5.93, 8.13, 6.7], [1.7, 8.14, 6.69], [3.81, 9.62, 6.92], [7.62, 9.26, 7.02], [1.49, 0.01, 7.25], [6.13, 0.01, 7.25], [1.93, 6.74, 8.7], [5.7, 6.74, 8.69], [1.81, 1.2, 8.86], [5.82, 1.2, 8.86], [3.81, 8.34, 8.73], [0.0, 5.55, 8.85], [0.0, 2.13, 8.79], [3.81, 0.68, 8.57], [0.0, 8.57, 8.85], [3.81, 5.23, 8.78], [1.6, 10.75, 10.38], [2.25, 2.71, 10.24], [5.37, 2.71, 10.23], [6.03, 10.75, 10.39], [7.62, 4.05, 10.54], [3.81, 9.31, 10.77], [7.62, 9.36, 10.77], [3.81, 4.12, 10.55], [6.03, 8.11, 11.02], [5.38, 5.39, 11.05], [2.24, 5.39, 11.05], [1.6, 8.11, 11.03], [5.72, 1.35, 12.58], [1.91, 1.35, 12.58], [5.72, 6.74, 12.58], [1.91, 6.74, 12.58], [0.0, 2.7, 12.58], [3.81, 0.0, 12.58], [3.81, 7.63, 12.58], [0.0, 5.85, 12.58], [3.81, 3.16, 12.58], [0.0, 10.32, 12.58], [5.39, 5.39, 14.16], [6.05, 8.09, 14.16], [1.58, 8.09, 14.16], [2.23, 5.39, 14.16], [3.81, 9.44, 14.49], [0.0, 4.04, 14.49], [3.81, 4.04, 14.49], [0.0, 9.44, 14.49], [2.23, 2.7, 14.82], [1.58, 0.0, 14.82], [6.05, 0.0, 14.82], [5.39, 2.7, 14.82], [1.91, 6.74, 16.4], [5.72, 6.74, 16.4], [1.91, 1.35, 16.4], [5.72, 1.35, 16.4], [3.81, 8.09, 16.4], [0.0, 5.39, 16.4], [0.0, 2.23, 16.4], [3.81, 0.46, 16.4], [0.0, 8.55, 16.4], [3.81, 4.93, 16.4], [1.58, 0.0, 17.98], [2.23, 2.7, 17.98], [5.39, 2.7, 17.98], [6.05, 0.0, 17.98], [0.0, 4.04, 18.3], [3.81, 9.44, 18.3], [0.0, 9.44, 18.3], [3.81, 4.04, 18.3], [6.05, 8.09, 18.63], [5.39, 5.39, 18.63], [2.23, 5.39, 18.63], [1.58, 8.09, 18.63], [5.72, 1.35, 20.21], [1.91, 1.35, 20.21], [5.72, 6.74, 20.21], [1.91, 6.74, 20.21], [0.0, 2.7, 20.21], [3.81, 0.0, 20.21], [3.81, 7.63, 20.21], [0.0, 5.85, 20.21], [3.81, 3.16, 20.21], [0.0, 10.32, 20.21], [5.38, 5.41, 21.77], [6.05, 8.1, 21.78], [1.58, 8.1, 21.79], [2.24, 5.41, 21.77], [3.81, 9.29, 22.02], [7.62, 4.08, 22.21], [3.81, 4.12, 22.22], [7.63, 9.36, 22.07], [2.22, 2.73, 22.48], [1.62, 10.76, 22.4], [6.0, 10.76, 22.4], [5.4, 2.73, 22.48], [1.94, 6.68, 24.13], [5.68, 6.68, 24.14], [1.82, 1.26, 23.89], [5.81, 1.26, 23.89], [3.81, 8.24, 24.05], [-0.0, 5.55, 23.94], [7.63, 2.17, 24.03], [3.81, 0.85, 24.26], [7.63, 8.57, 24.02], [3.81, 5.17, 24.01], [1.53, 10.73, 25.4], [6.1, 10.73, 25.4], [3.81, 9.7, 25.86], [7.63, 9.38, 25.84], [5.93, 8.18, 26.28], [1.7, 8.18, 26.28], [7.62, 4.23, 44.65], [1.9, 3.18, 45.2], [5.72, 7.31, 43.27], [7.63, 5.96, 43.18], [0.0, 4.6, 41.27], [5.72, 3.25, 41.32], [1.91, 1.91, 39.41], [0.0, 5.96, 39.41], [0.0, 4.61, 37.51], [1.91, 3.27, 37.51], [5.72, 7.3, 35.62], [0.0, 5.96, 35.62], [0.0, 4.61, 33.72], [5.72, 3.27, 33.72], [5.71, 7.3, 31.81], [0.0, 5.98, 31.84], [0.0, 4.72, 29.87], [5.72, 3.35, 30.02], [5.78, 7.1, 27.92], [0.0, 5.74, 27.86], [7.62, 9.62, 44.65], [1.9, 8.57, 45.2], [5.72, 1.92, 43.27], [7.63, 0.57, 43.18], [0.0, 9.99, 41.27], [5.72, 8.64, 41.32], [1.91, 7.3, 39.41], [0.0, 0.57, 39.41], [0.0, 10.0, 37.51], [1.91, 8.66, 37.51], [5.72, 1.91, 35.62], [0.0, 0.57, 35.62], [0.0, 10.0, 33.72], [5.72, 8.66, 33.72], [5.71, 1.91, 31.86], [0.0, 0.56, 31.82], [0.0, 9.87, 30.0], [5.72, 8.57, 29.85], [5.8, 1.63, 28.61], [7.63, 0.45, 28.08], [3.81, 4.23, 44.65], [5.72, 3.18, 45.2], [1.91, 7.31, 43.27], [3.81, 5.96, 43.18], [3.81, 4.6, 41.27], [1.91, 3.25, 41.32], [5.72, 1.91, 39.41], [3.81, 5.96, 39.41], [3.81, 4.61, 37.51], [5.72, 3.27, 37.51], [1.91, 7.3, 35.62], [3.81, 5.96, 35.62], [3.81, 4.61, 33.72], [1.91, 3.27, 33.72], [1.92, 7.3, 31.81], [3.81, 5.95, 31.8], [3.81, 4.74, 29.76], [1.91, 3.35, 30.02], [1.85, 7.1, 27.91], [3.81, 5.88, 27.8], [3.81, 9.62, 44.65], [5.72, 8.57, 45.2], [1.91, 1.92, 43.27], [3.81, 0.57, 43.18], [3.81, 9.99, 41.27], [1.91, 8.64, 41.32], [5.72, 7.3, 39.41], [3.81, 0.57, 39.41], [3.81, 10.0, 37.51], [5.72, 8.66, 37.51], [1.91, 1.91, 35.62], [3.81, 0.57, 35.62], [3.81, 10.0, 33.72], [1.91, 8.66, 33.72], [1.91, 1.91, 31.86], [3.81, 0.55, 31.83], [3.81, 9.88, 29.99], [1.91, 8.57, 29.85], [1.83, 1.63, 28.61], [3.81, 0.65, 28.19]], "largest_force_eV_per_A": 0.056}, "notes_on_the_results": {"warnings": ["La₂Zr₂O₇'s bare levels, and so the dipole, are those of its partly filled plane, and may be far from a real surface's. So may the line-up, where the crystals hardly bond."]}, "run_times": ["structure search with the learned potential PET-MAD and D3 (190 atoms): 346 s on 16 vCPUs (Intel Xeon).", "r²SCAN+rVV10 potentials and edges of a bulk crystal in our DFT code, 2 runs (2 to 22 atoms): 4 to 9 s each on 16 vCPUs (AMD EPYC).", "HSE06 band edges of a bulk crystal in our DFT code (22 atoms): 13 s on 60 vCPUs (AMD EPYC).", "HSE06 band edges of a bulk crystal in our DFT code (2 atoms): 9 s on 16 vCPUs (Intel Xeon).", "r²SCAN+rVV10 relaxation of a slab in our DFT code, 3 runs (80 to 190 atoms): 47 to 696 s each on 16 vCPUs (AMD EPYC).", "r²SCAN+rVV10 single point of a slab in our DFT code, 3 runs (80 to 190 atoms): 64 to 513 s each on 16 vCPUs (AMD EPYC, Intel Xeon)."]}